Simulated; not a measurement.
{"formula": "CaRh6SiP3", "space_group": "P-6m2", "property": "phonon-limited electrical resistivity", "method": {"name": "An attempt at harmonic phonons and their coupling to the electrons by linear response in r²SCAN, without spin–orbit coupling", "program": "dft", "known_error": "In our tests, several metals that have been made had an imaginary phonon in PBEsol, and of the 48 that didn't, three had one in r²SCAN."}, "values": {"resistivity_300K_microohm_cm": null}, "structure": {"cell": {"a": 7.004, "c": 3.662}, "sites": [["Ca", "1a", 0, 0, 0], ["Rh", "3j", 0.5358, 0.4642, 0], ["Rh", "3k", 0.198, 0.802, 0.5], ["Si", "1c", "1/3", "2/3", 0], ["P", "3k", 0.8107, 0.1893, 0.5]], "relaxed_in": "r²SCAN", "starting_structure": "a guess, made by putting other elements into another crystal's structure, and relaxing or resizing it with learned potentials"}, "ground_state": {"method": "r²SCAN", "program": "dft", "energy_above_hull_meV_per_atom": 1, "magnetic_order": "none"}, "notes_on_the_results": {"notes": ["No value is given. In r²SCAN it has an imaginary harmonic phonon, of 4.1i meV at Γ. The crystal may distort, or be held by its atoms' own motion, or the functional may be wrong. A mode this small can also come from too few k-points. In that phonon, Rh has 90% of the atoms' mean square displacement. That displacement is 100% in the plane of a and b. Of the mean square motion between Rh and its nearest neighbours (P and Si), 33% is along the bonds and the rest across them."]}, "run_times": {"this_property": ["r²SCAN single point, 2 runs (11 atoms): 6 s (112 k-points) and 12 s (686 k-points) on 4 vCPUs (AMD EPYC).", "r²SCAN relaxation (11 atoms, 270 k-points, 2 steps): 12 s on 4 vCPUs (AMD EPYC).", "r²SCAN DFPT electron–phonon coupling with its ground state, Boltzmann resistivity and Eliashberg equations, stopped early after an imaginary phonon (11 atoms, 128 k-points, 16-point q-mesh): 4.2 min on 60 vCPUs (Intel Xeon).", "Together these used 4.2 vCPU-hours."]}}